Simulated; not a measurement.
{"material": "F-43m GaSb(110) on C2/c SrSiO₃(100)", "family": "junctions of semiconductors and insulators", "design": {"substrate": "SrSiO3", "film": "GaSb", "fit": 1}, "method": "One abrupt interface between two stoichiometric slabs in vacuum, at 0 K, with the film strained to the substrate. Indices are on the axes of each space group's standard setting. Each crystal was relaxed beforehand in r²SCAN+rVV10 in VASP. The learned potential PET-MAD ranked its faces and endings, and with D3 chose the arrangement, and but for magnetic metals and some other magnets set the film's thinning and inner displacements and each slab's far face, which DFT holds as they are. r²SCAN+rVV10 in our DFT code (PAW, 480 eV, dipole correction) relaxed up to 6 Å on each side of the interface, and the same atoms of each slab alone, for up to three pairs of endings. The values are those of the pair with the highest work of separation less the cost of its two cuts, which is the potential's less what the bare slabs gain in DFT. Band edges are those of the unstrained bulk crystals in HSE06, plus any spin–orbit shift from r²SCAN in VASP, lined up by the atoms' potentials in each slab's middle, and followed to the interface along any field there.", "check_against_measurements": {"summary": "The valence offsets were compared with published measurements on 103 pairs, whatever face was measured, and the conduction offsets on 40, many of them derived from measured gaps. They were 0.91 and 0.93 eV off (root mean square). Half of the valence offsets were within 0.38 eV, but 19 missed by over 1 eV, and the worst by 3.9 eV. Sorted afterwards, those with a face that is said to be made neutral by a partly filled plane, or with a warning of a field, did no better than predicting no change, and those with a gap of over 6 eV were about 1.2 eV off. The work and the dipole are unchecked. About a fifth of the library was added after this comparison: most of its magnets, ordered alloys and semimetals, every crystal of over 24 atoms, and those with Pr, Nd or a noble gas.", "properties": {"valence offset": {"bar": "missed, with a mean error in a change of 0.92 eV, against a bar of 0.35 and 1.76 for predicting no change", "least_change_taken_as_resolved": "0.95 eV"}, "conduction offset": {"bar": "missed, with a mean error in a change of 0.70 eV, against a bar of 0.35 and 1.42 for predicting no change", "least_change_taken_as_resolved": "0.95 eV"}}}, "known_limit": "Our DFT code often warns that a k-mesh, which is shifted off Γ, lacks the crystal's symmetry. For 107 bulk crystals with that warning, the HSE06 gaps were within 0.1 eV of VASP's. Its effect on the slabs is untested.", "warnings": ["Only those faces of SrSiO₃ that have small cells were tried, so it may have one of lower energy.", "Nothing tests how far the two crystals would react in time, or whether this interface could be grown. Other faces, endings or oxygen contents can give very different values."], "caution": "Some of these results are doubtful; see the notes after them.", "substrate": {"formula": "SrSiO3", "space_group": "C2/c", "lattice_lengths_A": [12.29, 7.119, 10.878], "face": "(100)", "cells_in_the_ending": 1, "outer_planes_before_relaxing": "Sr, O₂ at 0.3 Å, Si₂O₄ at 1.5 Å, Sr₂ at 1.9 Å (the cut goes through a plane of Sr₂, and leaves it partly filled, with Sr)", "on_the_relaxed_bare_face": "each element's outermost atom lies at a depth of 0.0 Å for Sr, 0.2 Å for O and 1.2 Å for Si", "hse06_gap_eV": 6.46, "r2scan_rvv10_gap_without_spin_orbit_coupling_eV": 5.24, "spin_orbit_coupling_included": true, "bare_ionisation_energy_eV": 6.62, "bare_electron_affinity_eV": 0.16}, "film": {"formula": "GaSb", "space_group": "F-43m", "lattice_lengths_A": [6.11, 6.11, 6.11], "face": "(110)", "cells_in_the_ending": 1, "outer_planes_before_relaxing": "GaSb, GaSb at 2.2 Å", "on_the_relaxed_bare_face": "each element's outermost atom lies at a depth of 0.0 Å for Sb and 0.8 Å for Ga", "note": "The lattice lengths are the unstrained crystal's, and the bare levels the strained film's.", "hse06_gap_eV": 0.61, "r2scan_rvv10_gap_without_spin_orbit_coupling_eV": 0.49, "spin_orbit_coupling_included": true, "bare_ionisation_energy_eV": 4.53, "bare_electron_affinity_eV": 3.92}, "fit": "3 cells of GaSb(110) on 1 of SrSiO₃(100), with [1-1-2] along [010], in 77.4 Å² and 186 atoms; the film is strained by +2.8% and −4.9% in the plane and +1.1% along its normal", "values": {"valence_offset_eV": 4.15, "conduction_offset_eV": -1.69, "work_of_separation_J_per_m2": 0.7, "shortest_distance_across_A": 1.94, "interface_dipole_eV": 2.06, "alignment": "straddling (type I), with the lower conduction edge in GaSb and the higher valence edge in GaSb"}, "standard_errors": {}, "definitions": {"valence_offset_eV": "The film's valence edge less the substrate's.", "conduction_offset_eV": "The film's conduction edge less the substrate's.", "work_of_separation_J_per_m2": "The energy to part the interface into two relaxed slabs, with the film still strained.", "shortest_distance_across_A": "The shortest distance between an atom of the substrate and one of the film.", "interface_dipole_eV": "How far joining raises the film's levels against the substrate's, from where a common vacuum level puts them."}, "search": ["the learned potential PET-MAD, with D3's dispersion, relaxed 32 placings, and has a work of separation of 0.75 J/m² for this one", "SrSiO₃ ends, before relaxing and in one cell of its face, in Sr, O₂ at 0.3 Å, Si₂O₄ at 1.5 Å, Sr₂ at 1.9 Å (the cut goes through a plane of Sr₂, and leaves it partly filled, with Sr)", "GaSb ends, before relaxing and in one cell of its face, in GaSb, GaSb at 2.2 Å"], "other_endings": [], "bonding": "shortest distance across 1.94 Å (Ga–O, the film's atom first); contacts within 1.17 times their covalent radii and 0.7 Å of both atoms' shortest: Ga–O 2.6 per nm² at 1.94–1.97 Å, Sb–Sr 3.9 per nm² at 3.28–3.69 Å", "structure": {"cell_A": [[7.119, 0.0, 0.0], [0.0, 10.878, 0.0], [0.0, 0.0, 60.48]], "symbols": "Sr O O O O Si Si O O Sr Sr O O Si Si O O O O Sr Sr O O Si Si O O O O Sr Sr O O O O Si Si O O Sr Sr O O Si Si O O O O Sr Sr O O Si Si O O O O Sr Sr O O O O Si Si O O Sr Sr O O Si Si O O O O Sr Sr O O Si Si O O O O Sr Sr O O O O Si Si O O Sr Sr O O Si Si O O O O Sr Sr O O Si Si O O O O Sr Ga Sb Ga Sb Ga Sb Ga Sb Ga Sb Ga Sb Ga Sb Ga Sb Ga Sb Ga Sb Ga Sb Ga Sb Ga Sb Ga Sb Ga Sb Ga Sb Ga Sb Ga Sb Ga Sb Ga Sb Ga Sb Ga Sb Ga Sb Ga Sb Ga Sb Ga Sb Ga Sb Ga Sb Ga Sb Ga Sb Ga Sb Ga Sb Ga Sb", "substrate_atoms": 120, "positions_from_the_learned_potential_A": [[5.67, 2.99, 7.08], [6.21, 7.16, 7.25], [0.71, 1.95, 7.29], [6.59, 4.63, 8.34], [0.66, 10.13, 8.37], [6.88, 6.24, 8.32], [0.36, 0.79, 8.35], [5.78, 0.9, 8.44], [1.41, 6.3, 8.52], [5.41, 8.99, 8.72], [1.81, 3.71, 8.97], [4.06, 2.7, 9.01], [3.29, 8.09, 9.4], [4.76, 1.4, 9.67], [2.42, 6.82, 9.74], [0.95, 1.41, 9.8], [6.26, 6.76, 9.8], [3.09, 5.46, 10.29], [4.01, 0.14, 10.23], [1.89, 9.87, 10.64], [5.31, 4.57, 10.79], [1.4, 7.3, 10.99], [5.73, 1.96, 10.9], [0.26, 1.99, 11.2], [6.87, 7.41, 11.2], [0.65, 3.54, 11.24], [6.49, 8.96, 11.2], [0.56, 0.95, 12.35], [6.49, 6.38, 12.35], [1.78, 5.24, 12.62], [5.34, 10.68, 12.62], [2.88, 9.55, 12.92], [4.24, 4.11, 12.92], [2.9, 6.93, 14.02], [4.22, 1.49, 14.02], [3.26, 8.49, 14.05], [3.86, 3.05, 14.05], [2.21, 3.15, 14.25], [4.91, 8.59, 14.25], [1.72, 0.53, 14.49], [5.4, 5.97, 14.49], [0.46, 4.96, 14.94], [6.66, 10.4, 14.94], [1.19, 3.65, 15.48], [5.93, 9.09, 15.48], [4.5, 3.65, 15.48], [2.62, 9.09, 15.48], [6.66, 7.78, 16.01], [0.46, 2.35, 16.01], [5.4, 1.33, 16.46], [1.72, 6.77, 16.46], [4.91, 9.59, 16.7], [2.21, 4.15, 16.7], [3.86, 4.25, 16.9], [3.26, 9.69, 16.9], [4.22, 5.81, 16.93], [2.9, 0.37, 16.93], [4.24, 3.19, 18.03], [2.88, 8.63, 18.03], [5.34, 7.5, 18.33], [1.78, 2.06, 18.33], [6.44, 0.93, 18.64], [0.68, 6.36, 18.64], [6.46, 9.19, 19.74], [0.66, 3.75, 19.74], [6.82, 10.74, 19.77], [0.3, 5.3, 19.77], [5.77, 5.4, 19.97], [1.35, 10.84, 19.97], [5.28, 2.79, 20.2], [1.84, 8.22, 20.2], [4.02, 7.21, 20.65], [3.1, 1.77, 20.65], [4.75, 5.9, 21.19], [2.37, 0.47, 21.19], [0.94, 5.9, 21.19], [6.18, 0.47, 21.19], [3.1, 10.04, 21.73], [4.02, 4.6, 21.73], [1.84, 3.59, 22.18], [5.28, 9.02, 22.18], [1.35, 0.97, 22.42], [5.77, 6.41, 22.42], [0.3, 6.51, 22.61], [6.82, 1.07, 22.61], [0.66, 8.06, 22.64], [6.46, 2.62, 22.64], [0.68, 5.45, 23.74], [6.44, 0.01, 23.74], [1.78, 9.75, 24.05], [5.34, 4.31, 24.05], [2.85, 3.23, 24.49], [4.23, 8.79, 24.44], [2.78, 0.63, 25.55], [4.4, 6.14, 25.3], [3.21, 2.16, 25.62], [3.93, 7.64, 25.49], [2.27, 7.65, 25.71], [4.86, 2.24, 25.8], [1.7, 5.06, 25.81], [5.47, 10.56, 26.01], [0.52, 9.42, 26.48], [6.63, 4.04, 26.43], [1.29, 8.12, 26.97], [5.92, 2.72, 27.02], [4.57, 8.11, 26.98], [2.59, 2.74, 27.1], [6.77, 1.45, 27.4], [0.6, 6.8, 27.52], [5.54, 5.88, 27.66], [1.74, 0.38, 27.86], [4.89, 3.26, 28.24], [2.29, 8.57, 28.21], [3.93, 8.83, 28.34], [3.31, 3.71, 28.24], [4.18, 10.38, 28.21], [3.2, 5.24, 27.77], [4.34, 7.85, 29.58], [2.49, 3.7, 29.63], [2.03, 6.29, 29.59], [3.28, 3.74, 52.62], [3.14, 1.22, 53.4], [4.04, 0.38, 51.03], [6.48, 1.32, 50.89], [0.51, 0.36, 48.73], [2.94, 1.31, 48.77], [4.07, 0.37, 46.56], [4.11, 8.58, 46.56], [0.51, 0.37, 44.38], [2.93, 1.33, 44.38], [4.07, 0.37, 42.19], [4.11, 8.58, 42.19], [0.51, 0.37, 40.01], [2.93, 1.33, 40.01], [4.07, 0.37, 37.83], [4.11, 8.58, 37.83], [0.51, 0.38, 35.65], [2.93, 1.33, 35.66], [4.05, 0.27, 33.51], [4.03, 8.51, 33.49], [0.89, 0.27, 31.9], [3.25, 0.97, 31.14], [5.65, 7.37, 52.62], [5.51, 4.85, 53.4], [6.41, 4.01, 51.03], [1.73, 4.95, 50.89], [2.89, 3.98, 48.73], [5.31, 4.93, 48.77], [6.44, 4.0, 46.56], [6.49, 1.33, 46.56], [2.88, 4.0, 44.38], [5.3, 4.95, 44.38], [6.44, 4.0, 42.19], [6.49, 1.33, 42.19], [2.88, 4.0, 40.01], [5.3, 4.95, 40.01], [6.44, 4.0, 37.83], [6.49, 1.33, 37.83], [2.9, 4.02, 35.6], [5.33, 4.95, 35.64], [6.48, 4.11, 33.4], [6.41, 1.42, 33.56], [3.3, 3.57, 31.38], [5.59, 4.96, 31.1], [0.9, 0.12, 52.62], [0.76, 8.47, 53.4], [1.67, 7.63, 51.03], [4.1, 8.58, 50.89], [5.26, 7.61, 48.73], [0.57, 8.56, 48.77], [1.7, 7.63, 46.56], [1.74, 4.95, 46.56], [5.26, 7.63, 44.38], [0.55, 8.58, 44.38], [1.7, 7.63, 42.19], [1.74, 4.95, 42.19], [5.26, 7.63, 40.01], [0.55, 8.58, 40.01], [1.7, 7.63, 37.83], [1.74, 4.95, 37.83], [5.23, 7.6, 35.64], [0.53, 8.57, 35.65], [1.58, 7.63, 33.41], [1.84, 4.9, 33.34], [5.21, 7.59, 31.3], [0.48, 8.67, 31.24]], "relaxed_positions_A": [[5.67, 2.99, 7.08], [6.21, 7.16, 7.25], [0.71, 1.95, 7.29], [6.59, 4.63, 8.34], [0.66, 10.13, 8.37], [6.88, 6.24, 8.32], [0.36, 0.79, 8.35], [5.78, 0.9, 8.44], [1.41, 6.3, 8.52], [5.41, 8.99, 8.72], [1.81, 3.71, 8.97], [4.06, 2.7, 9.01], [3.29, 8.09, 9.4], [4.76, 1.4, 9.67], [2.42, 6.82, 9.74], [0.95, 1.41, 9.8], [6.26, 6.76, 9.8], [3.09, 5.46, 10.29], [4.01, 0.14, 10.23], [1.89, 9.87, 10.64], [5.31, 4.57, 10.79], [1.4, 7.3, 10.99], [5.73, 1.96, 10.9], [0.26, 1.99, 11.2], [6.87, 7.41, 11.2], [0.65, 3.54, 11.24], [6.49, 8.96, 11.2], [0.56, 0.95, 12.35], [6.49, 6.38, 12.35], [1.78, 5.24, 12.62], [5.34, 10.68, 12.62], [2.88, 9.55, 12.92], [4.24, 4.11, 12.92], [2.9, 6.93, 14.02], [4.22, 1.49, 14.02], [3.26, 8.49, 14.05], [3.86, 3.05, 14.05], [2.21, 3.15, 14.25], [4.91, 8.59, 14.25], [1.72, 0.53, 14.49], [5.4, 5.97, 14.49], [0.46, 4.96, 14.94], [6.66, 10.4, 14.94], [1.19, 3.65, 15.48], [5.93, 9.09, 15.48], [4.5, 3.65, 15.48], [2.62, 9.09, 15.48], [6.66, 7.78, 16.01], [0.46, 2.35, 16.01], [5.4, 1.33, 16.46], [1.72, 6.77, 16.46], [4.91, 9.59, 16.7], [2.21, 4.15, 16.7], [3.86, 4.25, 16.9], [3.26, 9.69, 16.9], [4.22, 5.81, 16.93], [2.9, 0.37, 16.93], [4.24, 3.19, 18.03], [2.88, 8.63, 18.03], [5.34, 7.5, 18.33], [1.78, 2.06, 18.33], [6.44, 0.93, 18.64], [0.68, 6.36, 18.64], [6.46, 9.19, 19.74], [0.66, 3.75, 19.74], [6.82, 10.74, 19.77], [0.3, 5.3, 19.77], [5.77, 5.4, 19.97], [1.35, 10.84, 19.97], [5.28, 2.79, 20.2], [1.84, 8.22, 20.2], [4.02, 7.21, 20.65], [3.1, 1.77, 20.65], [4.75, 5.9, 21.19], [2.37, 0.47, 21.19], [0.94, 5.9, 21.19], [6.18, 0.47, 21.19], [3.1, 10.04, 21.73], [4.02, 4.6, 21.73], [1.84, 3.59, 22.18], [5.28, 9.02, 22.18], [1.35, 0.97, 22.42], [5.77, 6.41, 22.42], [0.3, 6.51, 22.61], [6.82, 1.07, 22.61], [0.66, 8.06, 22.64], [6.46, 2.62, 22.64], [0.68, 5.45, 23.74], [6.44, 0.01, 23.74], [1.78, 9.75, 24.05], [5.34, 4.31, 24.05], [2.84, 3.22, 24.46], [4.24, 8.78, 24.41], [2.79, 0.63, 25.53], [4.4, 6.13, 25.28], [3.21, 2.16, 25.6], [3.94, 7.63, 25.47], [2.28, 7.65, 25.68], [4.86, 2.24, 25.77], [1.71, 5.05, 25.82], [5.46, 10.56, 26.0], [0.51, 9.41, 26.45], [6.62, 4.05, 26.41], [1.3, 8.12, 26.95], [5.92, 2.72, 26.99], [4.58, 8.12, 26.94], [2.6, 2.74, 27.07], [6.78, 1.45, 27.34], [0.61, 6.78, 27.5], [5.55, 5.9, 27.67], [1.73, 0.37, 27.85], [4.89, 3.23, 28.21], [2.31, 8.57, 28.18], [3.94, 8.83, 28.32], [3.31, 3.69, 28.23], [4.19, 10.38, 28.2], [3.22, 5.23, 27.77], [4.35, 7.83, 29.54], [2.49, 3.66, 29.62], [2.07, 6.3, 29.6], [3.25, 3.72, 52.6], [3.11, 1.2, 53.38], [4.01, 0.36, 51.01], [6.45, 1.31, 50.88], [0.48, 0.34, 48.71], [2.91, 1.29, 48.75], [4.04, 0.36, 46.55], [4.09, 8.56, 46.55], [0.48, 0.36, 44.37], [2.9, 1.31, 44.36], [4.04, 0.36, 42.18], [4.09, 8.56, 42.18], [0.48, 0.36, 40.0], [2.9, 1.31, 40.0], [4.04, 0.36, 37.81], [4.09, 8.56, 37.81], [0.49, 0.36, 35.65], [2.91, 1.33, 35.64], [4.03, 0.24, 33.53], [4.02, 8.5, 33.46], [0.87, 0.31, 31.86], [3.26, 0.98, 31.15], [5.62, 7.35, 52.6], [5.48, 4.83, 53.38], [6.38, 3.99, 51.01], [1.7, 4.93, 50.88], [2.86, 3.96, 48.71], [5.29, 4.92, 48.75], [6.41, 3.98, 46.55], [6.46, 1.31, 46.55], [2.85, 3.98, 44.37], [5.27, 4.93, 44.36], [6.41, 3.98, 42.18], [6.46, 1.31, 42.18], [2.85, 3.98, 40.0], [5.27, 4.93, 40.0], [6.41, 3.98, 37.81], [6.46, 1.31, 37.81], [2.88, 4.03, 35.59], [5.32, 4.95, 35.62], [6.47, 4.11, 33.4], [6.39, 1.42, 33.55], [3.28, 3.59, 31.39], [5.57, 4.96, 31.09], [0.88, 0.1, 52.6], [0.73, 8.46, 53.38], [1.64, 7.62, 51.01], [4.07, 8.56, 50.88], [5.23, 7.59, 48.71], [0.54, 8.54, 48.75], [1.67, 7.61, 46.55], [1.71, 4.93, 46.55], [5.23, 7.61, 44.37], [0.53, 8.56, 44.36], [1.67, 7.61, 42.18], [1.71, 4.93, 42.18], [5.23, 7.61, 40.0], [0.53, 8.56, 40.0], [1.67, 7.61, 37.81], [1.71, 4.93, 37.81], [5.21, 7.59, 35.63], [0.51, 8.55, 35.63], [1.56, 7.63, 33.38], [1.83, 4.91, 33.31], [5.23, 7.61, 31.29], [0.49, 8.7, 31.18]], "largest_force_eV_per_A": 0.07}, "notes_on_the_results": {"warnings": ["SrSiO₃'s bare levels, and so the dipole, are those of its partly filled plane, and may be far from a real surface's. So may the line-up, where the crystals hardly bond.", "The joined cell has rearranged, moving an atom of O in SrSiO₃ by 1.5 Å, and another search could end elsewhere."]}, "run_times": ["structure search with the learned potential PET-MAD and D3 (186 atoms): 603 s on 16 vCPUs (AMD EPYC).", "r²SCAN+rVV10 potentials and edges of a bulk crystal in our DFT code, 2 runs (2 to 30 atoms): 4 to 16 s each on 16 vCPUs (AMD EPYC).", "HSE06 band edges of a bulk crystal in our DFT code (30 atoms): 9 s on 60 vCPUs (AMD EPYC).", "HSE06 band edges of a bulk crystal in our DFT code (2 atoms): 8 s on 16 vCPUs (AMD EPYC).", "r²SCAN+rVV10 relaxation of a slab in our DFT code, 3 runs (66 to 186 atoms): 56 to 1,205 s each on 16 vCPUs (AMD EPYC).", "r²SCAN+rVV10 single point of a slab in our DFT code, 3 runs (66 to 186 atoms): 46 to 468 s each on 16 vCPUs (AMD EPYC, Intel Xeon)."]}